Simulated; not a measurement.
{"formula": "ScV4Mn5", "space_group": "P4/mmm", "property": "magnetic ground state among collinear orders", "method": {"name": "r²SCAN", "program": "dft", "known_error": "On metals of V to Ni other than oxides and halides in our tests, it told rightly whether a magnet has a net moment or is an antiferromagnet in 82 of 96, made strong magnets' net moments 14% too large on average, and gave moments to 13 of 22 that have no magnetic order. Its competing phases and elements may have used any of our builds. Put on one zero, their energies agreed within 0.13 meV per atom in nine of ten, but about one magnetic run in fifty ended in another state."}, "notes": ["The moments are spins alone, and a site's is that within a sphere whose radius is about 0.4 of its atom's shortest bond.", "A label such as V1 counts that element's sites, in the structure's order.", "Moments that are too large can reverse the polarisation's sign, as they do in iron.", "In our tests r²SCAN made most magnetic metals' net moments too large, a few by over half. A weak moment can be several times too large, and even a large one may not be real.", "r²SCAN's large moments on V or Mn made several metals' volumes over 5% too large in our tests."], "caution": "Some of these results are doubtful; see the notes after them.", "structure": {"cell": {"a": 3.043, "c": 15.765}, "sites": [["Sc", "1a", 0, 0, 0], ["V", "2g", 0, 0, 0.2146], ["V", "2g", 0, 0, 0.4056], ["Mn", "1d", 0.5, 0.5, 0.5], ["Mn", "2h", 0.5, 0.5, 0.1301], ["Mn", "2h", 0.5, 0.5, 0.3127]], "relaxed_in": "r²SCAN", "starting_structure": "a guess, made by putting other elements into a known structure and scaling its cell"}, "values": {"magnetic_order": "ferrimagnetic", "kind_of_order_is_decided_in_this_method": true, "net_moment_μB_per_formula_unit": 4.77, "magnetisation_T": 0.38, "site_moments_μB": {"Sc": -0.38, "V1": -2.03, "V2": -2.12, "Mn1": 2.89, "Mn2": 3.25, "Mn3": 2.98}, "spin_polarisation_at_fermi_level_percent": -27, "list_of_orders": [{"order": "the ground state's order (spins opposed in all of the Mn2–V1 pairs at 2.53 Å, all of the Mn3–V2 pairs at 2.60 Å, none of the Mn1–Mn3 pairs at 2.95 Å and none of the Mn2–Mn2 pairs at 4.10 Å)", "energy_meV_per_magnetic_atom": 0}, {"order": "spins opposed in all of the Mn2–V1 pairs at 2.53 Å, all of the Mn3–V2 pairs at 2.60 Å, none of the Mn1–Mn3 pairs at 2.95 Å and all of the Mn2–Mn2 pairs at 4.10 Å", "energy_meV_per_magnetic_atom": 33}, {"order": "spins opposed in all of the Mn2–V1 pairs at 2.53 Å, all of the Mn3–V2 pairs at 2.60 Å, half of the Mn1–Mn3 pairs at 2.95 Å and all of the Mn2–Mn2 pairs at 4.10 Å (2.0 μB on only 3/4 of the V)", "energy_meV_per_magnetic_atom": 120}]}, "ground_state": {"method": "r²SCAN", "program": "dft", "energy_above_hull_meV_per_atom": 25}, "notes_on_the_results": {"notes": ["By their coarse meshes of k-points, the list's energies can be several meV off.", "The polarisation is averaged over about 0.1 eV, and is negative since it favours the minority spin.", "Spins are opposed in all of the Mn2–V1 pairs at 2.53 Å and in all of the Mn3–V2 pairs at 2.60 Å.", "This is the lowest state found from 76 collinear starts. The list's distances and energies, per V or Mn atom, are from rougher runs with fewer k-points, on the structure relaxed from parallel spins. Some spins of a parallel start turned over by themselves, so there is no relaxed parallel state to compare with. The list leaves out further states, from +122 up."]}}